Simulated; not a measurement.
{"formula": "MgSb", "space_group": "Pbca", "property": "Bader charges", "method": {"name": "r²SCAN+rVV10, with Bader's analysis of the density", "program": "our DFT code", "known_error": "In our tests on over 100 crystals, our DFT code's and VASP's mean charges of an element differed by 0.01 e in the median, and by about 0.3 e at most, in perchlorates, where our DFT code's match a calculation with all the electrons."}, "notes": ["A Bader charge is not an oxidation state: in a salt it's usually smaller, and in an alloy it also counts how the atoms share the space.", "Our own script averages the atoms' charges, and gives any maximum of the density on a bond between two like atoms of a non-metal or metalloid to those atoms.", "The values leave out spin–orbit coupling.", "The remaining notes are on the crystal's structure and ground state.", "Without spin–orbit coupling, a narrow gap in r²SCAN+rVV10 of a compound of Sb, Te, Hg or Tl can be too wide as well as too narrow."], "structure": {"cell": {"a": 6.295, "b": 8.444, "c": 8.501}, "sites": [["Mg", "8c", 0.0302, 0.1227, 0.1439], ["Sb", "8c", 0.1534, 0.5742, 0.9016]], "relaxed_in": "r²SCAN+rVV10", "starting_structure": "a guess, made by putting other elements into another crystal's structure, and relaxing or resizing it with learned potentials"}, "values": {"mean_charges_e": {"Mg": 1.53, "Sb": -1.53}, "mean_basin_volumes_Å3": {"Mg": 8.2, "Sb": 48.3}}, "ground_state": {"method": "r²SCAN+rVV10", "program": "our DFT code", "energy_above_hull_meV_per_atom": 44, "magnetic_order": "none"}, "run_times": {"this_property": ["Our DFT code, r²SCAN+rVV10 single point with Bader charges (16 atoms, 96 k-points): 17 s on 16 vCPUs (AMD EPYC)."]}}